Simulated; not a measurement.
{"reaction": "SiH3N(CH3)2 + SiH2Cl2 → CH3N(CH3)SiH2SiHCl2 + H2", "what": "Silylation in the gas: the SiHCl2 of SiH2Cl2 takes the place of H on Si, and that leaves with its H.", "about": "One reaction of two uncharged molecules in the gas. The first is a precursor for atomic layer or chemical vapour deposition, a fragment of one or the product of its earlier exchanges, and the other a co-reactant, etchant, by-product or radical that it may meet. Such reactions run where doses overlap, and are only analogues of those on a surface. The reaction was listed by rule, so the same pair may react faster in another way, and its molecules may never have been made. Each is taken as a monomer, though some, such as BH3 and many of Al's, dimerise. Formulas show which atoms are joined, and no multiple bonds.", "method": {"program": "PySCF 2.15.1, in Gaussian basis sets with density fitting. Elements beyond Kr have scalar-relativistic core potentials, and lighter ones no relativity.", "search": "The learned potential OrbMol-v2 searched each molecule's shapes, conformers and spins. It sought the path from random guesses with the bonds half made, and by drawing the free molecules together, and followed each saddle down on both sides. Isomers of one complex are taken to interconvert freely.", "structures": "The lowest few forms of each molecule and the lowest path's saddles were relaxed in ωB97X-D3(BJ), in def2-TZVP with def2-SVP on C and H. So were that path's intermediates, and the reactants' complex and the deepest one where the potential binds them by over 34 kJ/mol, in one whole spin. That functional also gave the harmonic vibrations (by finite differences), the dipoles, the Mayer bond orders and the Hirshfeld charges, whose free atoms are spherical, spin-restricted Hartree–Fock ones.", "energies": "Single points on those structures in def2-TZVPD, with no counterpoise correction. ωB97M-V is the main method, and each molecule has the spin that is lowest in it. Open shells are unrestricted, and so is a singlet saddle, pair's complex or molecule with a partly filled d shell, where ωB97X-D3(BJ) finds that lower. Those states were tested for stability only in that functional, from which the others start. The d⁰ molecules of Cr, Ru and Os were tested too, unless a doubt says otherwise, but are taken as open shells only where all four functionals prefer that by 8 kJ/mol or more, since exact exchange favours it. Other singlet molecules are restricted and untested. r²SCAN has no exact exchange, and usually puts barriers too low. Spin–orbit coupling is left out, but for the levels of free O, OH and halogen atoms, which are from separate first-order PBE0 runs in our DFT code.", "CCSD(T)": "On restricted Hartree–Fock orbitals with a frozen core, in def2-TZVPP, plus MP2's change on going to def2-QZVPP. It isn't extrapolated to a complete basis. Transition metals' outer s and p shells, and the d shells of Ga to Br and In to I, are correlated in these valence bases with no counterpoise correction, which overbinds their saddles and complexes (by up to 26 kJ/mol, or 39%, in a few tests in MP2).", "thermal_terms": "Ideal gases at 1 bar, of rigid rotors with unscaled harmonic vibrations, each in one conformer. The entropy of modes under about 100 cm⁻¹ is damped by Grimme's formula. All the methods share these terms.", "rates": "Transition-state theory from the free reactants over each saddle, with Eckart's tunnelling. That is in series with their meeting, as hard spheres 5 Å across, and with the products' parting, by detailed balance with such a meeting (or for a single product, with its falling apart at kT/h). They're forward rates, in the limit of high pressure, with any complex in a steady state. An error of 10 kJ/mol changes one eightfold at 300 °C. The shared entropies' error can be tenfold too, and isn't in the spread."}, "known_errors": ["Against measurements on small molecules, ωB97M-V missed three of our five marks. Its reaction enthalpies are off by 7 kJ/mol on average (8%) in 27 cases with no transition metal, which passed, and by 20 (24%) in 14 with one, which missed. Its 16 rates of abstraction are off threefold on average, which passed. Its 12 other rates are off twentyfold, and their changes between like cases by 106%, which missed. The worst are its only two of transition metals: Ti(NMe2)4 with NH3 is ten million times too slow, for no known reason, and Fe(CO)4 with H2, which changes spin, 20,000 times too fast. Its 20 activation energies are off by 7 kJ/mol (42%), which missed. In that order CCSD(T), which lacks that Ti case, is off by 6%, 16%, elevenfold, eightfold and 21%. Four more cases have no calculated rate. Nearly all the rates are of silanes and germanes, and none is of Mo, W, Ru, Rh or Ir, nor of an exchange between centres, a silylation, an addition to an oxo or a transfer of O.", "In 47 random cases with a rate, most of them small, a separate search from other random starts gave one over ten times higher in 1 (2%), by 300,000 times, and over ten times lower in 2.", "DFT refines only the potential's lowest saddle for a stage, unless that fails. "], "molecules": {"SiH3N(CH3)2": {"spin": "singlet", "reacting_bonds": ["Si–H 1.49 Å, order 0.95"], "charges_e": ["Si +0.34"], "dipole_D": 1.06, "symmetry_number": 1}, "SiH2Cl2": {"spin": "singlet", "reacting_bonds": ["H–Si 1.47 Å, order 0.94"], "dipole_D": 1.23, "symmetry_number": 2}, "CH3N(CH3)SiH2SiHCl2": {"spin": "singlet", "reacting_bonds": ["Si–Si 2.33 Å, order 0.90"], "charges_e": ["Si +0.27"], "dipole_D": 1.68, "symmetry_number": 1}, "H2": {"spin": "singlet", "reacting_bonds": ["H–H 0.76 Å, order 1.00"], "dipole_D": 0.0, "symmetry_number": 2}}, "reaction_enthalpy_at_298_K_kJ_mol": {"ωB97M-V": 13.8, "PW6B95-D3(BJ)": 5.3, "PBE0-D3(BJ)": -0.1, "r²SCAN-D4": 3.0, "CCSD(T)": 11.7, "range": "13.9 kJ/mol, of values near zero", "signs": "too near zero to tell"}, "of_which_zero_point_kJ_mol": -13.3, "reaction_entropy_at_298_K_J_mol_K": -46.6, "ωB97M-V_reaction_free_energy_at_1_bar_kJ_mol": {"100 °C": 32.0, "200 °C": 37.3, "300 °C": 42.5, "400 °C": 47.5}, "paths": [{"whole_spin": "singlet", "tries": 160, "path": "The lowest found. A lower one may exist.", "stages": [{"imaginary_mode_cm-1": "1135i", "enthalpy_over_the_free_reactants_at_298_K_kJ_mol": {"ωB97M-V": 223.2, "PW6B95-D3(BJ)": 205.8, "PBE0-D3(BJ)": 189.9, "r²SCAN-D4": 189.7, "CCSD(T)": 232.3, "range": "42.6 kJ/mol, 20% of their mean size", "signs": "agree"}, "of_which_zero_point_kJ_mol": 0.0, "entropy_at_298_K_J_mol_K": -173.3, "parting": ["Si–H 1.69 Å, order 0.48", "H–Si 1.85 Å, order 0.33"], "forming": ["Si–Si 2.53 Å, order 0.61", "H–H 1.02 Å, order 0.39"], "other_bonds_between_the_two": ["Si–H 1.75 Å, order 0.19"], "charge_on_the_first_reactants_atoms_e": 0.07, "structure_Å": "C 0.00 0.00 0.00; H 0.97 0.51 0.10; H -0.22 -0.51 0.95; H 0.10 -0.77 -0.79; N -1.06 0.94 -0.32; C -0.84 1.66 -1.56; H -0.77 0.96 -2.42; H -1.67 2.35 -1.76; H 0.09 2.25 -1.53; Si -2.45 1.15 0.64; H -3.07 2.05 1.93; H -2.18 0.11 1.67; H -3.18 2.12 -0.20; Cl -6.34 1.37 0.22; Si -4.78 0.15 0.75; H -5.25 -0.75 1.83; H -3.83 1.43 1.69; Cl -4.41 -1.10 -0.86"}]}], "rates": {"°C": [100, 200, 300, 400], "log10_rate_constant_cm3_per_molecule_and_s": {"ωB97M-V": [-46.4, -39.9, -35.6, -32.5], "PW6B95-D3(BJ)": [-44.0, -37.9, -34.0, -31.2], "PBE0-D3(BJ)": [-41.7, -36.2, -32.5, -29.9], "r²SCAN-D4": [-41.7, -36.2, -32.5, -29.9], "CCSD(T)": [-47.7, -40.9, -36.4, -33.2], "range": [6.0, 4.7, 3.9, 3.3]}, "ωB97M-V_log10_chance_per_collision": [-36.9, -30.5, -26.2, -23.2], "ωB97M-V_limited_at_300_°C_by": "a saddle", "ωB97M-V_tunnelling_factor_at_the_highest_saddle": [2.6, 1.7, 1.4, 1.3]}, "run_times": ["search over shapes, conformers and spins, with the learned potential OrbMol-v2, 4 runs (2 to 16 atoms): 12 to 65 s each on 4 vCPUs (AMD EPYC, Intel Xeon).", "ωB97X-D3(BJ) relaxations and vibrations, and single points in four functionals, in PySCF, 3 runs (2 to 13 atoms): 8 to 245 s each on 4 vCPUs (AMD EPYC).", "ωB97X-D3(BJ) relaxations and vibrations, and single points in four functionals, in PySCF (16 atoms): 989 s on 8 vCPUs (AMD EPYC).", "search for a reaction's path, with the learned potential OrbMol-v2, 2 runs (18 atoms): 739 to 1,083 s each on 16 vCPUs (AMD EPYC).", "ωB97X-D3(BJ) saddle search and vibrations, and single points in four functionals, in PySCF (18 atoms): 1,522 s on 8 vCPUs (AMD EPYC).", "CCSD(T) in a triple-zeta basis, and MP2 in that and a quadruple-zeta one, in PySCF (18 atoms): 2,692 s on 32 vCPUs (AMD EPYC).", "CCSD(T) in a triple-zeta basis, and MP2 in that and a quadruple-zeta one, in PySCF (13 atoms): 349 s on 8 vCPUs (AMD EPYC).", "CCSD(T) in a triple-zeta basis, and MP2 in that and a quadruple-zeta one, in PySCF, 2 runs (2 to 5 atoms): 4 to 63 s each on 4 vCPUs (AMD EPYC).", "CCSD(T) in a triple-zeta basis, and MP2 in that and a quadruple-zeta one, in PySCF (16 atoms): 2,500 s on 16 vCPUs (Intel Xeon)."]}